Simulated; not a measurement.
{"property": "wetting of a surface by a metal: the energies of its first pseudomorphic layers", "metal": "Rh", "substrate": "Ag(111)", "series": ["Whole layers on Ag(111), by the metal", "Whole layers of Rh, by the substrate"], "slab": "The slab was cut from the bulk crystal, and its lowest 2 atoms are held. Its cell has 8 atoms.", "method": "Plane-wave PAW DFT in our DFT code, with a dipole correction, a 17×17 k-mesh and 0.15 eV of Gaussian smearing, from which the energies are extrapolated to none. r²SCAN+rVV10 (cutoff 450 eV) chose the structures. PBEsol (420 eV), rev-vdW-DF2 (420 eV) and RPBE (420 eV) relaxed those again wherever they give a value, with no wider search. Each of these has its own lattice constant. r²SCAN+rVV10 in VASP (600 eV) gives single points on r²SCAN+rVV10's structures, for which two starts of the spins were tried. In our DFT code each final energy had a search for lower electronic states with collinear spins, which doesn't try every magnetic order. There is no spin–orbit, zero-point or thermal term, and no vibrations were calculated. The free atom is in each method's lowest state, which needn't be the real atom's.", "search": "Each layer has one atom in the face's smallest cell. It was relaxed from each deep hollow of the best stack so far. Each method then relaxed the best again from a shifted start with no symmetry, while the other places may be saddles. The buried layer began as the first, with its atom and the substrate's top one swapped. The face's smallest cell allows nothing with a longer period, such as a slightly denser or looser layer, a dislocation, a ripple, or an alloy or antiferromagnetic order within a layer, any of which could lie lower. The clean face is unreconstructed too, which favours wetting where the real one reconstructs.", "definitions": "A layer's energy is the best stack's with it less the best without it, for each atom, over the unstrained bulk metal. If the first is negative, a whole layer is lower than large islands on this bare surface, so the metal wets it in equilibrium. If it's positive, this pseudomorphic layer alone doesn't wet.", "known_errors": "This method missed our own mark against measurements. In r²SCAN+rVV10 the first layer's sign gave the observed growth in 29 of 35 pairs, and wrongly said 'wets' in 1 and 'does not wet' in 5, while guessing that metals alone are wetted gets 29. Most of the latter misses are cobalt's. Real growth needn't be in equilibrium, and no nitride or carbide was among those pairs. On twelve of their own faces, metals' layers, which should be zero, were within 0.04 eV of it (about 1% of their cohesive energies). The smallest cell can hold a layer that isn't stable. Growing a stack layer by layer can miss a lower one. ", "layers'_energies_over_the_bulk_metal_eV": {"layer 1": {"r²SCAN+rVV10": 1.05, "PBEsol": 1.1, "rev-vdW-DF2": 1.09, "RPBE": 1.1}, "layer 2": {"r²SCAN+rVV10": 0.02, "PBEsol": 0.13, "rev-vdW-DF2": 0.14, "RPBE": 0.11}, "layer 3": {"r²SCAN+rVV10": 0.18, "PBEsol": 0.19, "rev-vdW-DF2": 0.19, "RPBE": 0.22}}, "agreement_on_the_sign": {"layer 1": "all 4 methods agree", "layer 2": "too close to tell, as a value is within 0.04 eV of zero", "layer 3": "all 4 methods agree"}, "first_layer's_change_of_the_surface_energy_J_per_m2": {"r²SCAN+rVV10": 2.33, "PBEsol": 2.49, "rev-vdW-DF2": 2.4, "RPBE": 2.29}, "first_layer's_binding_against_free_atoms_eV": {"r²SCAN+rVV10": 4.74, "PBEsol": 5.57, "rev-vdW-DF2": 5.02, "RPBE": 3.89, "r²SCAN+rVV10 in VASP": 4.75}, "first_layer_buried_under_the_substrate's_top_layer_over_lying_on_it_eV": {"r²SCAN+rVV10": -0.4, "PBEsol": -0.44, "rev-vdW-DF2": -0.44, "RPBE": -0.42, "r²SCAN+rVV10 in VASP": -0.39}, "free_atom's_unpaired_electrons": {"r²SCAN+rVV10": 3.0, "PBEsol": 3.0, "rev-vdW-DF2": 3.0, "RPBE": 3.0, "r²SCAN+rVV10 in VASP": 3.0}, "bulk_metal_cohesive_energy_eV": {"r²SCAN+rVV10": 5.79, "PBEsol": 6.68, "rev-vdW-DF2": 6.11, "RPBE": 4.99}, "in_r²SCAN+rVV10": {"surface_cell_ang": [[2.883, 0.0], [1.441, 2.497]], "bulk_metal": "fcc, with a = 3.788 Å", "principal_strains_of_the_layers_percent": {"against its own fcc (111)": [7.6, 7.6]}, "clean_slab": {"work_function_eV": 4.48}, "with 1 layer": {"neighbours_beneath_from_the_first_layer_up": ["3 Ag at 2.79 Å, and straight above Ag at a depth of 6.95 Å"], "top_layer's_other_places_over_this_one_eV": {"3 Ag at 2.80 Å, and straight above Ag at a depth of 4.61 Å": 0.01}, "bader_charges_from_the_first_layer_up_e": [-0.07], "Hirshfeld_moments_from_the_first_layer_up_muB": [1.03], "top_layer's_d_band_centre_within_-10_to_8_eV_of_the_Fermi_level_eV": -1.33, "work_function_eV": 5.38, "atoms_ang": ["Ag 1.441 0.832 2.000", "Ag 2.883 1.664 4.354", "Ag 0.000 0.000 6.705", "Ag 1.441 0.833 9.062", "Ag 2.883 1.665 11.418", "Ag 0.000 0.001 13.779", "Ag 1.441 0.833 16.135", "Ag 2.883 1.666 18.487", "Rh 4.324 2.498 20.730"]}, "with 2 layers": {"neighbours_beneath_from_the_first_layer_up": ["3 Ag at 2.83 Å, and straight above Ag at a depth of 7.00 Å", "3 Rh at 2.61 Å, and straight above Ag at a depth of 4.31 Å"], "top_layer's_other_places_over_this_one_eV": {"3 Rh at 2.61 Å, and straight above Ag at a depth of 6.67 Å": 0.0}, "bader_charges_from_the_first_layer_up_e": [0.0, -0.02], "Hirshfeld_moments_from_the_first_layer_up_muB": [1.23, 1.48], "top_layer's_d_band_centre_within_-10_to_8_eV_of_the_Fermi_level_eV": -1.69, "work_function_eV": 4.79, "atoms_ang": ["Ag 1.441 0.832 2.000", "Ag 2.883 1.664 4.354", "Ag 0.001 0.002 6.705", "Ag 1.443 0.836 9.063", "Ag 2.885 1.670 11.420", "Ag 0.003 0.007 13.781", "Ag 1.444 0.841 16.138", "Ag 2.886 1.674 18.492", "Rh 4.327 2.506 20.786", "Rh 7.210 4.171 22.801"]}, "with 3 layers": {"neighbours_beneath_from_the_first_layer_up": ["3 Ag at 2.82 Å, and straight above Ag at a depth of 6.99 Å", "3 Rh at 2.64 Å, and straight above Ag at a depth of 4.33 Å", "3 Rh at 2.62 Å, and straight above Rh at a depth of 4.08 Å"], "top_layer's_other_places_over_this_one_eV": {"3 Rh at 2.62 Å, and straight above Ag at a depth of 8.70 Å": 0.14}, "bader_charges_from_the_first_layer_up_e": [-0.06, 0.09, -0.05], "Hirshfeld_moments_from_the_first_layer_up_muB": [0.94, 1.3, 1.35], "top_layer's_d_band_centre_within_-10_to_8_eV_of_the_Fermi_level_eV": -1.62, "work_function_eV": 4.79, "atoms_ang": ["Ag 1.441 0.832 2.000", "Ag 2.883 1.664 4.354", "Ag -0.001 -0.002 6.705", "Ag 1.439 0.829 9.063", "Ag 2.879 1.660 11.419", "Ag -0.004 -0.004 13.780", "Ag 1.438 0.829 16.136", "Ag 2.880 1.662 18.487", "Rh 4.323 2.495 20.768", "Rh 7.206 4.160 22.818", "Rh 8.647 4.992 24.846"]}, "with the buried layer": {"top_atoms_ang": ["Ag 0.000 0.000 13.792", "Ag 1.441 0.832 16.128", "Rh 2.883 1.664 18.369", "Ag 4.324 2.497 20.603"]}}, "run_times": ["r²SCAN+rVV10 relaxation of a bulk metal in our DFT code, 2 runs (1 atoms): 8 to 9 s each on 8 vCPUs (AMD EPYC).", "r²SCAN+rVV10 relaxation of a clean slab in our DFT code (8 atoms): 63 s on 16 vCPUs (AMD EPYC).", "r²SCAN+rVV10 relaxation of whole layers, with the search for lower states, in our DFT code, 8 runs (9 to 11 atoms): 348 to 775 s each on 8 vCPUs (AMD EPYC).", "r²SCAN+rVV10 relaxation of whole layers from a shifted start, with no symmetry, in our DFT code, 4 runs (9 to 11 atoms): 103 to 144 s each on 8 vCPUs (AMD EPYC).", "PBEsol relaxation of a bulk metal in our DFT code, 2 runs (1 atoms): 8 s each on 8 vCPUs (AMD EPYC).", "PBEsol relaxation of a clean slab in our DFT code (8 atoms): 5 s on 16 vCPUs (AMD EPYC).", "PBEsol relaxation of whole layers, with the search for lower states, in our DFT code, 4 runs (9 to 11 atoms): 101 to 274 s each on 8 vCPUs (AMD EPYC).", "PBEsol relaxation of whole layers from a shifted start, with no symmetry, in our DFT code, 4 runs (9 to 11 atoms): 41 to 144 s each on 8 vCPUs (AMD EPYC).", "rev-vdW-DF2 relaxation of a bulk metal in our DFT code, 2 runs (1 atoms): 6 to 8 s each on 8 vCPUs (AMD EPYC).", "rev-vdW-DF2 relaxation of a clean slab in our DFT code (8 atoms): 5 s on 16 vCPUs (AMD EPYC).", "rev-vdW-DF2 relaxation of whole layers, with the search for lower states, in our DFT code, 4 runs (9 to 11 atoms): 145 to 284 s each on 8 vCPUs (AMD EPYC).", "rev-vdW-DF2 relaxation of whole layers from a shifted start, with no symmetry, in our DFT code, 4 runs (9 to 11 atoms): 57 to 128 s each on 8 vCPUs (AMD EPYC).", "RPBE relaxation of a bulk metal in our DFT code, 2 runs (1 atoms): 8 s each on 8 vCPUs (AMD EPYC).", "RPBE relaxation of a clean slab in our DFT code (8 atoms): 5 s on 16 vCPUs (AMD EPYC).", "RPBE relaxation of whole layers, with the search for lower states, in our DFT code, 4 runs (9 to 11 atoms): 106 to 282 s each on 8 vCPUs (AMD EPYC).", "RPBE relaxation of whole layers from a shifted start, with no symmetry, in our DFT code, 4 runs (9 to 11 atoms): 57 to 90 s each on 8 vCPUs (AMD EPYC).", "r²SCAN+rVV10 single point of a clean slab, with the search for lower states, in our DFT code (8 atoms): 64 s on 16 vCPUs (AMD EPYC).", "r²SCAN+rVV10 states of a free atom in our DFT code (1 atoms): 35 s on 8 vCPUs (AMD EPYC).", "PBEsol single point of a clean slab, with the search for lower states, in our DFT code (8 atoms): 34 s on 16 vCPUs (AMD EPYC).", "PBEsol states of a free atom in our DFT code (1 atoms): 15 s on 8 vCPUs (AMD EPYC).", "rev-vdW-DF2 single point of a clean slab, with the search for lower states, in our DFT code (8 atoms): 40 s on 16 vCPUs (AMD EPYC).", "rev-vdW-DF2 states of a free atom in our DFT code (1 atoms): 26 s on 8 vCPUs (AMD EPYC).", "RPBE single point of a clean slab, with the search for lower states, in our DFT code (8 atoms): 42 s on 16 vCPUs (AMD EPYC).", "RPBE states of a free atom in our DFT code (1 atoms): 13 s on 8 vCPUs (AMD EPYC)."]}